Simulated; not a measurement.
{"subject": "Segregation of Ge to the Σ9 (221)[1-10] symmetric tilt boundary of Cu (fcc)", "series": ["Guests at the Σ9 (221)[1-10] symmetric tilt boundary of Cu (fcc), in which the guest changes", "Ge at the grain boundaries of Cu (fcc), in which the boundary changes", "Ge at the Σ9 (221)[1-10] symmetric tilt boundary of fcc metals, in which the host changes"], "method": "Plane-wave PAW r²SCAN, at a cutoff of 450 eV, with no spin–orbit coupling, zero-point energy or entropy. The periodic cell has 160 sites and one guest for every 0.77 nm² of the boundary, 9.1 Å from its images. Its size is fixed, and its second boundary, whose atoms are held, is 12.2 Å away. The learned potential PET-MAD proposed forms at the boundary from 21 starts. r²SCAN relaxed 6 of those forms, mostly the likeliest to be lowest. The perfect crystal, in a cell of 108 sites, was searched likewise. The starts had the guest both on sites and in holes, and an atom that it replaces goes to the perfect crystal. A guest beside a vacancy wasn't tried, and a large one may lie lower there. Relaxations ran to 0.015 eV/Å, looser than the program's default, on 5 k-points with a Gaussian smearing of 0.25 eV. Each energy is a single point on 31 k-points, at a smearing of 0.15 eV, with a search for lower electronic states, extrapolated to no smearing. In those the program solves a few k-points and interpolates to the rest, which isn't its default, and the search's trials take a coarser mesh. The other cells' meshes are about as dense. The other methods are such single points on r²SCAN's lowest structures, scaled to their own volume of Cu: PBEsol (360 eV, lengths × 0.9964) and RPBE (360 eV, lengths × 1.0269). Neighbours are an element's atoms up to 1.25 times as far as its nearest. A segregation energy is a form's energy less that of the guest's lowest form in the perfect crystal, so a negative one means that the boundary binds it. Whether the guest would dissolve or precipitate isn't tested.", "known_errors": "In our tests on 14 cases in metals, twice the area moved the lowest segregation energy by 0.04 eV on average (6% of the mean size, and at most 0.20 eV), and the change in the work of separation by 0.05 eV on average (5% of the mean size, and at most 0.39 eV). Harder searches on other potentials found a form over 0.05 eV lower, in the bulk or at the boundary, in none of 40 random cases, and on the faces in 1 of 40.", "lab_check": "This sort missed its lab check, of segregation energies in metals. Differences between guests' enthalpies in one metal were off by 0.43 eV, or 139% of their measured size. The median of three of our higher-energy boundaries stood for a polycrystal. Ours is the lowest site's energy at 0 K, while a measurement is made hot, and averages over many sites.", "clean_boundary": {"method": "r²SCAN", "crystal": "fcc", "sigma": 9, "disorientation_deg": 38.94, "energy_J_m2": 0.876, "excess_volume_A": 0.25, "work_of_separation_J_m2": 2.66, "roomiest_hole_radius_A": 1.96, "roomiest_hole_radius_in_the_bulk_A": 1.79, "repeat_in_coincidence_cells": 1, "found_by": "A search of 1,177 trials on interatomic potentials, ranked by the learned PET-MAD, varied the grains' slide, the boundary's number of atoms and its repeat, at the crystal's composition. r²SCAN relaxed the lowest candidates, and this is the lowest of those that ended soundly, or the simplest that ties with it."}, "in_the_perfect_crystal": [{"form": "in place of Cu", "r²SCAN": {"site_without_the_guest": {"neighbours": "12 Cu at a mean 2.53 Å", "Voronoi_volume_A3": 11.4}, "guest_to_neighbours_A": {"Cu": [2.55, 2.55, 2.55, 2.55, 2.55, 2.55, 2.55, 2.55, 2.55, 2.55, 2.55, 2.55]}, "guest_Voronoi_volume_A3": 11.8, "largest_move_of_the_host_A": 0.03, "guest_Bader_charge_e": -0.03}}], "at_the_boundary": [{"form": "in place of Cu, 0.5 Å from the plane", "such_places_per_nm2": 10.43, "r²SCAN": {"site_without_the_guest": {"neighbours": "10 Cu at a mean 2.47 Å", "Voronoi_volume_A3": 11.7}, "guest_to_neighbours_A": {"Cu": [2.38, 2.46, 2.46, 2.48, 2.5, 2.5, 2.51, 2.51, 2.56, 2.56]}, "guest_Voronoi_volume_A3": 12.0, "largest_move_of_the_host_A": 0.07, "guest_Bader_charge_e": -0.06, "segregation_energy_eV": -0.25}}, {"form": "in place of Cu, 1.6 Å from the plane", "such_places_per_nm2": 10.43, "r²SCAN": {"site_without_the_guest": {"neighbours": "12 Cu at a mean 2.58 Å", "Voronoi_volume_A3": 12.1}, "guest_to_neighbours_A": {"Cu": [2.48, 2.49, 2.5, 2.51, 2.55, 2.55, 2.6, 2.6, 2.6, 2.6, 2.61, 3.1]}, "guest_Voronoi_volume_A3": 12.5, "largest_move_of_the_host_A": 0.07, "guest_Bader_charge_e": -0.04, "segregation_energy_eV": -0.14}}, {"form": "in place of Cu, 2.2 Å from the plane", "such_places_per_nm2": 10.43, "r²SCAN": {"site_without_the_guest": {"neighbours": "11 Cu at a mean 2.52 Å", "Voronoi_volume_A3": 12.0}, "guest_to_neighbours_A": {"Cu": [2.49, 2.49, 2.5, 2.5, 2.54, 2.55, 2.55, 2.55, 2.59, 2.59, 2.59]}, "guest_Voronoi_volume_A3": 12.3, "largest_move_of_the_host_A": 0.06, "guest_Bader_charge_e": -0.04, "segregation_energy_eV": -0.11}}, {"form": "in place of Cu, 1.1 Å from the plane (the roomiest site)", "such_places_per_nm2": 10.43, "r²SCAN": {"site_without_the_guest": {"neighbours": "10 Cu at a mean 2.50 Å", "Voronoi_volume_A3": 12.4}, "guest_to_neighbours_A": {"Cu": [2.36, 2.47, 2.47, 2.52, 2.54, 2.55, 2.56, 2.56, 2.59, 2.6]}, "guest_Voronoi_volume_A3": 12.6, "largest_move_of_the_host_A": 0.07, "guest_Bader_charge_e": 0.01, "segregation_energy_eV": -0.11}}, {"form": "in place of Cu, 3.4 Å from the plane", "such_places_per_nm2": 10.43, "r²SCAN": {"site_without_the_guest": {"neighbours": "12 Cu at a mean 2.54 Å", "Voronoi_volume_A3": 11.5}, "guest_to_neighbours_A": {"Cu": [2.53, 2.53, 2.54, 2.55, 2.55, 2.55, 2.56, 2.57, 2.58, 2.58, 2.59, 2.6]}, "guest_Voronoi_volume_A3": 11.9, "largest_move_of_the_host_A": 0.07, "guest_Bader_charge_e": -0.02, "segregation_energy_eV": 0.08}}, {"form": "in place of Cu, 2.9 Å from the plane (the tightest site)", "such_places_per_nm2": 10.43, "r²SCAN": {"site_without_the_guest": {"neighbours": "12 Cu at a mean 2.52 Å", "Voronoi_volume_A3": 11.3}, "guest_to_neighbours_A": {"Cu": [2.46, 2.51, 2.54, 2.54, 2.55, 2.55, 2.55, 2.55, 2.56, 2.58, 2.58, 2.58]}, "guest_Voronoi_volume_A3": 11.7, "largest_move_of_the_host_A": 0.08, "guest_Bader_charge_e": -0.03, "segregation_energy_eV": 0.1}}], "lowest_form": {"segregation_energy_eV": {"r²SCAN": -0.25, "PBEsol": -0.24, "RPBE": -0.19}, "agreement": "The methods agree on the sign. In r²SCAN, PBEsol and RPBE the boundary binds the guest. They span 0.06 eV, or 24% of the largest."}, "cohesion": {"method": "The cell is parted at the weakest cut that was found for the clean boundary (others may be as weak) by 13 Å of vacuum, with a dipole correction, and relaxed. The change in the work of separation is the guest's energy on the faces less that in its lowest form at the boundary (Rice and Wang's measure), so a positive one strengthens it and a negative one embrittles it. This is ideal brittle parting, with no plasticity, and it matters only as far as the guest gathers there. r²SCAN relaxed 4 of the potential's forms on the faces.", "lab_check": "This sort passed its lab check, of the sign of a guest's effect on cohesion in metals. Most of those measurements are loose, and the size of the change is unchecked.", "with_the_guest_in_its_lowest_form_on_or_just_under_either_face": {"form": "in place of Cu, in the outermost plane of a face", "r²SCAN": {"site_without_the_guest": {"neighbours": "7 Cu at a mean 2.48 Å"}, "guest_to_neighbours_A": {"Cu": [2.51, 2.51, 2.51, 2.51, 2.54, 2.54, 2.56]}, "largest_move_of_the_host_A": 0.06, "guest_Bader_charge_e": -0.07, "change_in_work_function_eV": 0.09, "segregation_energy_eV": -0.9}, "change_in_work_of_separation_eV_per_guest": {"r²SCAN": -0.65, "PBEsol": -0.6, "RPBE": -0.49}, "at_this_coverage": {"r²SCAN": {"J_m2": -0.14, "percent_of_the_clean_work": -5.1}}, "agreement": "The methods agree on the sign. In r²SCAN, PBEsol and RPBE it lowers the work of separation of the boundary. They span 0.16 eV, or 25% of the largest."}, "with_the_guest_left_where_that_cut_finds_it": "the same form"}, "structure": {"about": "The lowest form at the boundary, relaxed in r²SCAN, in Å, from the guest outwards. The boundary is normal to z.", "cell": [[5.057, 7.585, 0.0], [-5.057, 7.585, 0.0], [0.0, 0.0, 24.346]], "atoms": "Ge 0.00 0.00 0.00; Cu -0.02 1.78 1.58; Cu -1.28 -2.04 -0.53; Cu 1.28 -2.04 -0.53; Cu -0.01 -0.79 -2.35; Cu 1.26 1.34 -1.69; Cu 1.27 -0.40 2.12; Cu -1.27 1.35 -1.69; Cu -1.29 -0.40 2.12; Cu -2.56 0.03 -0.01; Cu 2.56 0.03 -0.01; Cu 2.53 1.78 1.60; Cu -2.56 1.78 1.60; Cu 2.54 -0.78 -2.34; Cu -2.55 -0.78 -2.34; Cu -0.01 3.40 -1.03; Cu -0.02 -2.46 2.77; Cu -0.02 0.88 3.94; Cu 1.24 -3.77 1.08; Cu -1.28 -3.77 1.08; Cu 1.25 3.83 1.08; Cu -1.29 3.83 1.08; Cu 1.26 -2.92 -2.86; Cu -1.27 -2.92 -2.86; Cu 1.25 0.49 -4.09; Cu -1.28 0.49 -4.09; Cu -0.01 2.58 -3.46; Cu 0.00 -4.20 -1.03; Cu 2.53 3.39 -1.02; Cu 3.79 -0.40 2.10; Cu -2.54 3.39 -1.02; Cu 3.79 1.34 -1.69; Cu -3.81 -0.40 2.10; Cu -3.80 1.34 -1.69; Cu 2.51 -2.46 2.76; Cu -2.54 -2.45 2.76; Cu 1.25 3.01 3.40; Cu -1.28 3.01 3.40; Cu 2.51 0.88 3.93; Cu -2.55 0.88 3.93; Cu 1.24 -1.21 4.53; Cu -1.28 -1.21 4.53; Cu -0.01 -1.64 -4.67; Cu 2.52 2.57 -3.46; Cu -2.54 2.58 -3.46; Cu 2.51 -1.64 -4.67; Cu -2.54 -1.64 -4.66; Cu 3.78 0.49 -4.10; Cu 1.26 4.66 -2.85; Cu -3.81 0.49 -4.10; Cu -1.27 4.66 -2.86; Cu -1.25 5.56 -0.52; Cu 1.26 5.56 -0.52; Cu -0.02 5.12 2.76; Cu 1.24 -4.57 3.41; Cu -1.28 -4.57 3.40; Cu 3.77 -1.22 4.53; Cu -0.02 -5.82 1.59; Cu -3.81 -1.22 4.53; Cu -0.01 -5.01 -3.47; Cu -0.02 1.75 -5.87; Cu -0.02 -3.30 5.17; Cu 1.24 2.15 5.73; Cu -1.29 2.15 5.73; Cu -0.02 0.05 6.32; Cu 1.25 -3.75 -5.25; Cu -1.28 -3.75 -5.25; Cu 1.24 -0.36 -6.45; Cu -1.28 -0.36 -6.45; Cu 1.25 3.84 -5.24; Cu 2.51 1.75 -5.87; Cu 2.51 -3.31 5.16; Cu -1.28 3.84 -5.24; Cu -2.55 1.75 -5.87; Cu -2.55 -3.30 5.16; Cu -0.02 4.28 5.16; Cu 2.51 0.04 6.31; Cu -2.55 0.04 6.31; Cu -0.01 6.81 -2.33; Cu 1.24 -2.04 6.94; Cu -1.29 -2.04 6.94; Cu -0.02 -2.49 -7.02; Cu 3.77 -0.36 -6.45; Cu -3.81 -0.36 -6.45; Cu -0.01 5.94 -4.66; Cu 0.00 -7.56 -0.01; Cu -0.02 -6.71 3.93; Cu 2.51 -2.49 -7.02; Cu -2.55 -2.49 -7.02; Cu 1.24 -5.43 5.74; Cu -1.29 -5.43 5.73; Cu -0.03 3.44 7.52; Cu -0.02 -5.84 -5.87; Cu 1.24 1.31 8.09; Cu -1.29 1.31 8.09; Cu -0.03 0.92 -8.26; Cu 1.24 3.01 -7.65; Cu -1.29 3.01 -7.65; Cu -0.03 -4.15 7.52; Cu 2.50 3.44 7.52; Cu -2.55 3.44 7.52; Cu 2.50 0.92 -8.26; Cu -0.02 5.10 -7.02; Cu -2.56 0.92 -8.26; Cu -0.03 -0.78 8.72; Cu 1.24 -1.22 -8.78; Cu -1.29 -1.22 -8.78; Cu 1.24 5.54 6.94; Cu -1.29 5.54 6.94; Cu 1.24 -4.58 -7.66; Cu -1.29 -4.58 -7.66; Cu 3.77 1.31 8.09; Cu -3.82 1.31 8.09; Cu 2.50 -0.78 8.72; Cu -2.56 -0.78 8.72; Cu 3.77 -1.22 -8.78; Cu -3.82 -1.22 -8.78; Cu -0.02 -7.54 6.31; Cu 1.24 -2.87 9.32; Cu -1.29 -2.87 9.33; Cu -0.03 -3.33 -9.42; Cu -0.03 2.58 9.85; Cu 2.50 -3.33 -9.43; Cu -2.56 -3.33 -9.42; Cu -0.03 4.25 -9.42; Cu 1.23 2.20 -10.08; Cu -1.30 2.20 -10.08; Cu 2.50 2.58 9.85; Cu -2.56 2.58 9.85; Cu 1.24 4.71 9.33; Cu -1.29 4.71 9.33; Cu 1.23 0.46 10.49; Cu -1.30 0.46 10.49; Cu -0.03 0.03 -10.59; Cu -0.03 -6.67 -8.26; Cu 2.49 0.03 -10.59; Cu -2.56 0.03 -10.59; Cu -0.03 -5.01 9.85; Cu -0.03 6.80 8.72; Cu 3.76 0.46 10.49; Cu -3.83 0.46 10.49; Cu -0.03 -1.59 11.15; Cu 1.23 -2.02 -11.09; Cu -1.30 -2.02 -11.09; Cu 1.23 -5.39 -10.08; Cu -1.30 -5.39 -10.08; Cu 2.49 -1.59 11.15; Cu -2.56 -1.59 11.15; Cu 5.02 0.03 -10.59; Cu -0.03 1.77 12.16; Cu 1.23 -3.77 11.66; Cu -1.30 -3.77 11.66; Cu 1.23 3.82 11.66; Cu -1.30 3.82 11.66; Cu 1.23 5.56 -11.09; Cu -1.30 5.56 -11.09; Cu 2.49 1.77 12.16; Cu -2.56 1.77 12.16; Cu -0.03 5.99 11.15; Cu -0.03 -5.81 12.16"}, "run_times": ["relaxations with the learned potential PET-MAD, which propose the guest's sites, 3 runs (108 to 160 atoms): 128 to 294 s each on 16 vCPUs (AMD EPYC).", "r²SCAN relaxation, 5 runs (108 to 160 atoms): 84 to 235 s each on 8 vCPUs (AMD EPYC).", "r²SCAN single point, with a search for lower electronic states, in the DFT code, 8 runs (108 to 160 atoms): 354 to 1,443 s each on 16 vCPUs (AMD EPYC).", "r²SCAN single point, with a search for lower electronic states, in the DFT code, 3 runs (108 to 160 atoms): 36 to 70 s each on one H200.", "PBEsol stresses of the perfect crystal, for its lattice, in the DFT code (1 atoms): 4 s on 16 vCPUs (AMD EPYC).", "PBEsol single point, with a search for lower electronic states, in the DFT code, 2 runs (108 atoms): 317 to 319 s each on 8 vCPUs (AMD EPYC).", "RPBE stresses of the perfect crystal, for its lattice, in the DFT code (1 atoms): 5 s on 16 vCPUs (AMD EPYC).", "RPBE single point, with a search for lower electronic states, in the DFT code, 2 runs (108 atoms): 344 to 466 s each on 8 vCPUs (AMD EPYC).", "r²SCAN relaxation, 12 runs (160 to 161 atoms): 103 to 204 s each on 16 vCPUs (AMD EPYC).", "PBEsol single point, with a search for lower electronic states, in the DFT code (160 atoms): 409 s on 16 vCPUs (AMD EPYC).", "PBEsol single point, with a search for lower electronic states, in the DFT code, 3 runs (160 atoms): 25 to 33 s each on one H200.", "RPBE single point, with a search for lower electronic states, in the DFT code (160 atoms): 432 s on 16 vCPUs (AMD EPYC).", "RPBE single point, with a search for lower electronic states, in the DFT code, 3 runs (160 atoms): 28 to 38 s each on one H200.", "r²SCAN relaxation (160 atoms): 14 s on one H200."]}